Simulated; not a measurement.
{"step": "Hf(NH3)Cl2* → HfCl2* + NH3*", "face": "HfN(100)", "method": "r²SCAN+rVV10 single points in two plane-wave PAW programs, our DFT code and VASP 6.6.1 (at 600 eV, mostly on its GW or hard potentials, with real-space projectors and from a rough start in RPBE), on a saddle and the minima on its two sides, as rev-vdW-DF2 made them from a learned potential's path. They share the slab of 80 atoms, the k-mesh and the smearing. Both values are without spin, so that they can be compared. rev-vdW-DF2 found no moment at the saddle, though r²SCAN may have a lower, magnetic state. The minima needn't be the lowest states of the reactants and products, and a star marks what is adsorbed. This tests the programs, and says nothing of the functional's own error.", "bonded": {"before": "Hf to 4 Hf and 1 N; Cl to 1 Hf (×2)", "top": "Hf to 4 Hf and 1 N; Cl to 1 Hf (×2)", "after": "Hf to 4 Hf and 1 N; Cl to 1 Hf (×2); N to 1 Hf"}, "top_above_the_minimum_before_it_eV": {"our DFT code": 0.91, "VASP": 0.918, "difference": "0.008 eV, 0.9% of their mean size"}, "top_above_the_minimum_after_it_eV": {"our DFT code": 0.436, "VASP": 0.439, "difference": "0.003 eV, 0.7% of their mean size"}, "run_times": ["r²SCAN+rVV10 single point on a slab in our DFT code, with a search for lower electronic states, 3 runs (87 atoms): 198 to 247 s each on 16 vCPUs (AMD EPYC, Intel Xeon)."]}